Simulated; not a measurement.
{"reaction": "Ir(EtCp) + SiH2Cl2 → Ir(SiH2Cl)(EtCp)Cl", "what": "Oxidative addition in the gas: the metal inserts into the Si–Cl bond of SiH2Cl2.", "abbreviations": {"EtCp": "ethylcyclopentadienyl, C7H9"}, "about": "One reaction of two uncharged molecules in the gas. The first is a precursor for atomic layer or chemical vapour deposition, a fragment of one or the product of its earlier exchanges, and the other a co-reactant, etchant, by-product or radical that it may meet. Such reactions run where doses overlap, and are only analogues of those on a surface. The reaction was listed by rule, so the same pair may react faster in another way, and its molecules may never have been made. Each is taken as a monomer, though some, such as BH3 and many of Al's, dimerise. Formulas show which atoms are joined, and no multiple bonds.", "method": {"program": "PySCF 2.15.1, in Gaussian basis sets with density fitting. Elements beyond Kr have scalar-relativistic core potentials, and lighter ones no relativity.", "search": "The learned potential OrbMol-v2 searched each molecule's shapes, conformers and spins. It sought the path from random guesses with the bonds half made, and by drawing the free molecules together, and followed each saddle down on both sides. Isomers of one complex are taken to interconvert freely.", "structures": "The lowest few forms of each molecule and the lowest path's saddles were relaxed in ωB97X-D3(BJ), in def2-TZVP with def2-SVP on C and H. So were that path's intermediates, and the reactants' complex and the deepest one where the potential binds them by over 34 kJ/mol, in one whole spin. That functional also gave the harmonic vibrations (by finite differences), the dipoles, the Mayer bond orders and the Hirshfeld charges, whose free atoms are spherical, spin-restricted Hartree–Fock ones.", "energies": "Single points on those structures in def2-TZVPD, with no counterpoise correction. ωB97M-V is the main method, and each molecule has the spin that is lowest in it. Open shells are unrestricted, and so is a singlet saddle, pair's complex or molecule with a partly filled d shell, where ωB97X-D3(BJ) finds that lower. Those states were tested for stability only in that functional, from which the others start. The d⁰ molecules of Cr, Ru and Os were tested too, unless a doubt says otherwise, but are taken as open shells only where all four functionals prefer that by 8 kJ/mol or more, since exact exchange favours it. Other singlet molecules are restricted and untested. r²SCAN has no exact exchange, and usually puts barriers too low. Spin–orbit coupling is left out, but for the levels of free O, OH and halogen atoms, which are from separate first-order PBE0 runs in our DFT code.", "thermal_terms": "Ideal gases at 1 bar, of rigid rotors with unscaled harmonic vibrations, each in one conformer. The entropy of modes under about 100 cm⁻¹ is damped by Grimme's formula. All the methods share these terms.", "rates": "Transition-state theory from the free reactants over each saddle, with Eckart's tunnelling. That is in series with their meeting, as hard spheres 5 Å across, and with the products' parting, by detailed balance with such a meeting (or for a single product, with its falling apart at kT/h). They're forward rates, in the limit of high pressure, with any complex in a steady state. An error of 10 kJ/mol changes one eightfold at 300 °C. The shared entropies' error can be tenfold too, and isn't in the spread."}, "known_errors": ["Against measurements on small molecules, ωB97M-V missed three of our five marks. Its reaction enthalpies are off by 7 kJ/mol on average (8%) in 27 cases with no transition metal, which passed, and by 20 (24%) in 14 with one, which missed. Its 16 rates of abstraction are off threefold on average, which passed. Its 12 other rates are off twentyfold, and their changes between like cases by 106%, which missed. The worst are its only two of transition metals: Ti(NMe2)4 with NH3 is ten million times too slow, for no known reason, and Fe(CO)4 with H2, which changes spin, 20,000 times too fast. Its 20 activation energies are off by 7 kJ/mol (42%), which missed. In that order CCSD(T), which lacks that Ti case, is off by 6%, 16%, elevenfold, eightfold and 21%. Four more cases have no calculated rate. Nearly all the rates are of silanes and germanes, and none is of Mo, W, Ru, Rh or Ir, nor of an exchange between centres, a silylation, an addition to an oxo or a transfer of O.", "In 47 random cases with a rate, most of them small, a separate search from other random starts gave one over ten times higher in 1 (2%), by 300,000 times, and over ten times lower in 2.", "DFT refines only the potential's lowest saddle for a stage, unless that fails. "], "molecules": {"Ir(EtCp)": {"spin": "triplet", "other_spins_over_it_kJ_mol": {"singlet": {"ωB97M-V": 31.9, "PW6B95-D3(BJ)": 19.2, "PBE0-D3(BJ)": 24.8, "r²SCAN-D4": 25.7}}, "charges_e": ["Ir +0.04"], "dipole_D": 0.47, "symmetry_number": 1}, "SiH2Cl2": {"spin": "singlet", "reacting_bonds": ["Si–Cl 2.04 Å, order 1.18"], "charges_e": ["Si +0.35"], "dipole_D": 1.23, "symmetry_number": 2}, "Ir(SiH2Cl)(EtCp)Cl": {"spin": "singlet", "reacting_bonds": ["Ir–Si 2.34 Å, order 0.97", "Ir–Cl 2.26 Å, order 0.90"], "charges_e": ["Ir +0.11"], "dipole_D": 6.17, "symmetry_number": 1}}, "the_parted_bond_in_the_product": "Si–Cl 3.13 Å, order 0.05", "reaction_enthalpy_at_298_K_kJ_mol": {"ωB97M-V": -316.7, "PW6B95-D3(BJ)": -325.0, "PBE0-D3(BJ)": -328.9, "r²SCAN-D4": -328.5, "range": "12.2 kJ/mol, 4% of their mean size", "signs": "agree"}, "of_which_zero_point_kJ_mol": 7.3, "reaction_entropy_at_298_K_J_mol_K": -193.3, "ωB97M-V_reaction_free_energy_at_1_bar_kJ_mol": {"100 °C": -243.6, "200 °C": -223.0, "300 °C": -202.3, "400 °C": -181.7}, "paths": [{"whole_spin": "singlet", "tries": 76, "path": "The lowest found. A lower one may exist.", "stages": [{"no_barrier": "On the potential the free reactants can fall together into the product with no barrier. ωB97X-D3(BJ) single points at 18 places on that approach, from +43 to -362 kJ/mol over those molecules in their lowest spins, show none over 4 kJ/mol, though one between two of them wouldn't show, and that functional and basis tend to bind more than ωB97M-V does."}]}, {"whole_spin": "triplet", "tries": 88, "path": "The lowest found. A lower one may exist.", "stages": [{"no_saddle_in_DFT": "On the potential the free reactants can fall together into the product with no barrier. ωB97X-D3(BJ) single points at 24 places on that approach, from -26 to -264 kJ/mol over those molecules in their lowest spins, rise by 10 kJ/mol, so there may be a barrier of up to about that, but a search from their top found no saddle of this reaction."}]}], "rates": {"whole_spin": "singlet", "no_saddle": "The methods enter only by the reaction's free energy, so their agreement says nothing of the rate's error.", "°C": [100, 200, 300, 400], "log10_rate_constant_cm3_per_molecule_and_s": {"hard spheres": [-9.6, -9.5, -9.5, -9.5]}, "ωB97M-V_log10_chance_per_collision": [0.0, 0.0, 0.0, 0.0], "ωB97M-V_limited_at_300_°C_by": "the reactants' meeting, so this is only a ceiling, and the need to line up can make the real rate far lower"}, "doubts": ["A single product has to lose its energy in collisions, so at a reactor's low pressure the rate can be far lower, or the product may fall apart in another way.", "An open 5d shell has strong spin–orbit coupling, which is left out, and can move these energies by tens of kJ/mol.", "Some of these results are doubtful; see the notes after them."], "notes_on_the_results": {"doubts": ["A stage of the triplet path has no saddle in DFT, and its rate takes that stage to be no bottleneck.", "The rate is the singlet path's, which the reactants in their lowest spins can reach only by a change of spin. That crossing wasn't calculated, and can make it far slower."]}, "run_times": ["search over shapes, conformers and spins, with the learned potential OrbMol-v2, 3 runs (5 to 22 atoms): 13 to 143 s each on 4 vCPUs (AMD EPYC, Intel Xeon).", "ωB97X-D3(BJ) relaxations and vibrations, and single points in four functionals, in PySCF, 2 runs (17 to 22 atoms): 2,548 to 4,353 s each on 16 vCPUs (AMD EPYC).", "ωB97X-D3(BJ) relaxations and vibrations, and single points in four functionals, in PySCF (5 atoms): 66 s on 4 vCPUs (AMD EPYC).", "search for a reaction's path, with the learned potential OrbMol-v2, 2 runs (22 atoms): 709 to 742 s each on 16 vCPUs (AMD EPYC).", "ωB97X-D3(BJ) single points along a path, in PySCF (22 atoms): 2,549 s on 16 vCPUs (Intel Xeon).", "ωB97X-D3(BJ) single points along a path, and a saddle search from its top, in PySCF (22 atoms): 17,535 s on 16 vCPUs (AMD EPYC).", "ωB97X-D3(BJ) relaxation of a complex, its vibrations, and single points in four functionals, in PySCF (22 atoms): 4,209 s on 16 vCPUs (AMD EPYC)."]}